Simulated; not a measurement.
{"series": "Ordered monolayers: R–SO₃H → RSO₃* + H*; bare monoclinic HfO₂(-111); 2.29 molecules per nm²", "what_changes": "the tail", "about": "These values are gathered from the members' own records, and the series may have further members that aren't given here. A pair of members is compared in the methods that have both. The methods disagree on it if two put it in opposite orders, each by more than any stated margin, and it's otherwise too close to tell if one is within that margin. Signs are counted likewise. A percentage is null where the mean size is within the margin. Agreement between methods doesn't show that they're right.", "quantities": [{"quantity": "the energy of the equation, per molecule, in eV", "methods_and_checks": ["Plane-wave PAW DFT in VASP 6.6.1, at 0 K with no vibrations. rev-vdW-DF2 relaxed the structures, and r²SCAN+rVV10, optB88-vdW and BEEF-vdW are single points on those. These calculations missed our marks against measured monolayers, as their changes of work function are off by 69 to 87%, mostly too negative, and their energies are unchecked. A second, harder search of 55 random layers found a packing over 0.1 eV lower for 3 of them, by up to 0.3 eV (16%). It moved their changes of work function, which depend strongly on the packing, by about 0.14 eV (12%) on average, and by up to 1.6 eV."], "members": [{"member": "R = butyl", "rev-vdW-DF2": -3.43, "r²SCAN+rVV10": -3.78, "optB88-vdW": -3.68, "BEEF-vdW": -2.91}, {"member": "R = phenyl", "rev-vdW-DF2": -3.48, "r²SCAN+rVV10": -3.87, "optB88-vdW": -3.76, "BEEF-vdW": -2.93}, {"member": "R = octyl", "rev-vdW-DF2": -3.71, "r²SCAN+rVV10": -4.07, "optB88-vdW": -4.1, "BEEF-vdW": -3.18}, {"member": "R = 1H,1H,2H,2H-perfluorodecyl", "rev-vdW-DF2": -3.73, "r²SCAN+rVV10": -4.23, "optB88-vdW": -4.27, "BEEF-vdW": -3.43}, {"member": "R = dodecyl", "rev-vdW-DF2": -4.06, "r²SCAN+rVV10": -4.42, "optB88-vdW": -4.59, "BEEF-vdW": -3.44}, {"member": "R = octadecyl", "rev-vdW-DF2": -4.6, "r²SCAN+rVV10": -4.95, "optB88-vdW": -5.33, "BEEF-vdW": -3.86}], "agreement": {"margin": 0.1, "all methods": {"on_each_member's_sign": {"agree": 6, "disagree": 0}, "on_each_pair's_order": {"agree": 12, "disagree": 0, "too_close_to_tell": 3}}, "r²SCAN+rVV10 against rev-vdW-DF2": {"on_each_member's_sign": {"agree": 6, "disagree": 0}, "on_each_pair's_order": {"agree": 13, "disagree": 0, "too_close_to_tell": 2}, "mean_difference": -0.385, "mean_absolute_difference_as_percent_of_the_mean_size": 10.0, "mean_absolute_difference_in_changes_between_members_as_percent_of_their_mean_size": 11.4}, "optB88-vdW against rev-vdW-DF2": {"on_each_member's_sign": {"agree": 6, "disagree": 0}, "on_each_pair's_order": {"agree": 13, "disagree": 0, "too_close_to_tell": 2}, "mean_difference": -0.453, "mean_absolute_difference_as_percent_of_the_mean_size": 11.8, "mean_absolute_difference_in_changes_between_members_as_percent_of_their_mean_size": 43.6}, "BEEF-vdW against rev-vdW-DF2": {"on_each_member's_sign": {"agree": 6, "disagree": 0}, "on_each_pair's_order": {"agree": 12, "disagree": 0, "too_close_to_tell": 3}, "mean_difference": 0.543, "mean_absolute_difference_as_percent_of_the_mean_size": 14.2, "mean_absolute_difference_in_changes_between_members_as_percent_of_their_mean_size": 33.1}}}, {"quantity": "the change of work function, in eV", "methods_and_checks": ["Plane-wave PAW DFT in VASP 6.6.1, at 0 K with no vibrations. rev-vdW-DF2 relaxed the structures, and r²SCAN+rVV10, optB88-vdW and BEEF-vdW are single points on those. These calculations missed our marks against measured monolayers, as their changes of work function are off by 69 to 87%, mostly too negative, and their energies are unchecked. A second, harder search of 55 random layers found a packing over 0.1 eV lower for 3 of them, by up to 0.3 eV (16%). It moved their changes of work function, which depend strongly on the packing, by about 0.14 eV (12%) on average, and by up to 1.6 eV."], "members": [{"member": "R = butyl", "rev-vdW-DF2": -1.31, "r²SCAN+rVV10": -1.29, "optB88-vdW": -1.31, "BEEF-vdW": -1.22}, {"member": "R = phenyl", "rev-vdW-DF2": -0.46, "r²SCAN+rVV10": -0.42, "optB88-vdW": -0.46, "BEEF-vdW": -0.38}, {"member": "R = octyl", "rev-vdW-DF2": -1.35, "r²SCAN+rVV10": -1.33, "optB88-vdW": -1.35, "BEEF-vdW": -1.27}, {"member": "R = 1H,1H,2H,2H-perfluorodecyl", "rev-vdW-DF2": -0.36, "r²SCAN+rVV10": -0.33, "optB88-vdW": -0.35, "BEEF-vdW": -0.26}, {"member": "R = dodecyl", "rev-vdW-DF2": -1.32, "r²SCAN+rVV10": -1.3, "optB88-vdW": -1.32, "BEEF-vdW": -1.23}, {"member": "R = octadecyl", "rev-vdW-DF2": -1.31, "r²SCAN+rVV10": -1.29, "optB88-vdW": -1.31, "BEEF-vdW": -1.23}], "agreement": {"margin": 0.3, "all methods": {"on_each_member's_sign": {"agree": 5, "disagree": 0, "too_close_to_tell": 1}, "on_each_pair's_order": {"agree": 8, "disagree": 0, "too_close_to_tell": 7}}, "r²SCAN+rVV10 against rev-vdW-DF2": {"on_each_member's_sign": {"agree": 6, "disagree": 0}, "on_each_pair's_order": {"agree": 8, "disagree": 0, "too_close_to_tell": 7}, "mean_difference": 0.025, "mean_absolute_difference_as_percent_of_the_mean_size": 2.5, "mean_absolute_difference_in_changes_between_members_as_percent_of_their_mean_size": 1.7}, "optB88-vdW against rev-vdW-DF2": {"on_each_member's_sign": {"agree": 6, "disagree": 0}, "on_each_pair's_order": {"agree": 8, "disagree": 0, "too_close_to_tell": 7}, "mean_difference": 0.00167, "mean_absolute_difference_as_percent_of_the_mean_size": 0.2, "mean_absolute_difference_in_changes_between_members_as_percent_of_their_mean_size": 0.7}, "BEEF-vdW against rev-vdW-DF2": {"on_each_member's_sign": {"agree": 5, "disagree": 0, "too_close_to_tell": 1}, "on_each_pair's_order": {"agree": 8, "disagree": 0, "too_close_to_tell": 7}, "mean_difference": 0.0867, "mean_absolute_difference_as_percent_of_the_mean_size": 8.5, "mean_absolute_difference_in_changes_between_members_as_percent_of_their_mean_size": 1.9}}}]}